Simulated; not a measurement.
{"formula": "AgPSe3F6", "space_group": "C2/m", "property": "electric field gradients and quadrupole couplings", "method": {"name": "r²SCAN+rVV10", "program": "dft", "known_error": "In our tests on 74 crystals, 83 quadrupole couplings of various elements lay typically 10% from the measured ones, and within 25% four times in five, though small ones can be far off."}, "notes": ["The gradients are for atoms at rest. Vzz is the tensor's principal value of largest size. A site's number counts its element's sites in the structure's order.", "The remaining notes are on the crystal's structure and ground state.", "r²SCAN+rVV10 puts Cu's and Ag's filled d levels too high, so such a compound's gap is typically 1 to 2 eV too narrow, and can close."], "structure": {"cell": {"a": 9.12, "b": 14.972, "c": 5.209, "beta": 92.09}, "sites": [["Ag", "2a", 0, 0, 0], ["Ag", "2d", 0, 0.5, 0.5], ["P", "4g", 0, 0.3265, 0], ["Se", "4i", 0.2245, 0, 0.6209], ["Se", "8j", 0.1118, 0.1215, 0.3958], ["F", "8j", 0.0899, 0.3288, 0.2727], ["F", "8j", 0.1073, 0.2513, 0.8945], ["F", "8j", 0.1088, 0.4046, 0.8962]], "relaxed_in": "r²SCAN+rVV10", "starting_structure": "a guess, made by putting other elements into another crystal's structure, and relaxing or resizing it with learned potentials"}, "values": {"sites": {"Ag1": {"Vzz_1e21_V_per_m2": 2.84, "asymmetry": 0.74, "Vzz_axis": "at 29° to its shortest bond (to Se)"}, "Ag2": {"Vzz_1e21_V_per_m2": -9.52, "asymmetry": 0.2, "Vzz_axis": "towards a neighbouring Se"}, "P": {"Vzz_1e21_V_per_m2": -0.29, "asymmetry": 0.05}, "Se1": {"Vzz_1e21_V_per_m2": -48.9, "asymmetry": 0.26}, "Se2": {"Vzz_1e21_V_per_m2": -61.3, "asymmetry": 0.26}, "F1": {"Vzz_1e21_V_per_m2": 18.8, "asymmetry": 0.08}, "F2": {"Vzz_1e21_V_per_m2": 19.0, "asymmetry": 0.02}, "F3": {"Vzz_1e21_V_per_m2": 18.4, "asymmetry": 0.06}}}, "ground_state": {"method": "r²SCAN+rVV10", "program": "dft", "energy_above_hull_meV_per_atom": 0, "magnetic_order": "none"}, "notes_on_the_results": {"notes": ["By Löwdin's projections, Ag1's d orbitals hold 9.93 electrons, and dxy + dx²−y² − (dxz + dyz)/2 − dz² is −0.01, with z along the axis of Vzz; Ag2's d orbitals hold 9.92 electrons, and dxy + dx²−y² − (dxz + dyz)/2 − dz² is +0.05, with z along the axis of Vzz. These counts move charge from anions to cations, so they compare only between sites with like neighbours, and to about 0.03 electron. A positive imbalance makes Vzz more positive, but uneven p orbitals, which aren't counted, often outweigh it."]}, "run_times": {"this_property": ["r²SCAN+rVV10 single point with electric field gradients (22 atoms, 120 k-points): 25 s on 16 vCPUs (AMD EPYC).", "r²SCAN+rVV10 single point (22 atoms, 120 k-points): 21 s on 16 vCPUs (AMD EPYC).", "Together these used 12 vCPU-minutes."]}}